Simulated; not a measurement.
{"formula": "Hf4Ir3Pd", "space_group": "Pm", "property": "plasma frequency and Fermi velocity", "method": {"name": "r²SCAN", "program": "The DFT code and BoltzTraP2 26.3.1", "known_error": "In our tests on 28 metals, its plasma frequencies missed the measured ones by 13% in the median and were mostly too high, most of all in the magnets Fe and FeSn, at 1.7 and 2.6 times the measured."}, "notes": ["BoltzTraP2 interpolated the bands from 2793 irreducible k-points. The sums over the Fermi surface are at 300 K, without spin–orbit coupling. The plasma frequency is Drude's, unscreened. All electrons are taken to have one mean free path λ, which isn't calculated. Correlations that make electrons heavier are left out."], "structure": {"cell": {"a": 5.377, "b": 4.418, "c": 6.087, "beta": 90.13}, "sites": [["Hf", "1a", 0, 0, 0], ["Hf", "1a", 0.2214, 0, 0.4829], ["Hf", "1b", 0.5043, 0.5, 0.8409], ["Hf", "1b", 0.7165, 0.5, 0.3371], ["Ir", "1a", 0.5319, 0, 0.1133], ["Ir", "1a", 0.6933, 0, 0.6225], ["Ir", "1b", 0.1924, 0.5, 0.211], ["Pd", "1b", 0.0241, 0.5, 0.7105]], "relaxed_in": "r²SCAN", "starting_structure": "a guess, made by putting other elements into another crystal's structure, and relaxing or resizing it with learned potentials"}, "values": {"plasma_frequency_eV": 3.33, "rms_fermi_velocity_1e5_m_per_s": 3.19, "resistivity_times_mean_free_path_1e-16_ohm_m2": 15.7, "lowest_plasma_frequency_eV": 3.12, "highest_plasma_frequency_eV": 3.68, "resistivity_times_mean_free_path_along_best_axis_1e-16_ohm_m2": 12.5, "resistivity_times_mean_free_path_along_worst_axis_1e-16_ohm_m2": 18.1}, "ground_state": {"method": "r²SCAN", "program": "dft", "energy_above_hull_meV_per_atom": 21, "magnetic_order": "none"}, "notes_on_the_results": {"notes": ["The plasma frequency is 3.68 eV at 2° from c, 3.18 along b and 3.12 at 2° from the normal to the bc plane, with a root mean square of 3.33. On their own k-mesh, these sums have 0.76 states per eV and atom at the Fermi level.", "The resistivity times λ is 12.5 × 10⁻¹⁶ Ω m² along c, 17.8 along b and 18.1 along a, with a harmonic mean of 15.7."]}, "run_times": {"this_property": ["r²SCAN single point with band energies, 8 runs (8 atoms, 320 k-points): from 20 s (bands at 151 k-points) to 65 s (bands at 1,397 k-points) on 16 vCPUs (AMD EPYC), summing to 4.8 min.", "BoltzTraP2, band interpolation and Boltzmann transport, 4 runs (8 atoms, 6 bands): from 4 s (151 irreducible k-points) to 45 s (2,793 irreducible k-points) on 4 vCPUs (AMD EPYC), summing to 61 s.", "Together these used 81 vCPU-minutes."]}}